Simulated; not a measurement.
{"formula": "La2RuSn2", "space_group": "C2/m", "property": "Bader charges", "method": {"name": "r²SCAN, with Bader's analysis of the density", "program": "our DFT code", "known_error": "In our tests on over 100 crystals, our DFT code's and VASP's mean charges of an element differed by 0.01 e in the median, and by about 0.3 e at most, in perchlorates, where our DFT code's match a calculation with all the electrons."}, "notes": ["Sites are numbered by element in the order of the structure's list, and are given only where an element's atoms differ by 0.05 e or more.", "A Bader charge is not an oxidation state: in a salt it's usually smaller, and in an alloy it also counts how the atoms share the space.", "Our own script averages the atoms' charges, and gives any maximum of the density on a bond between two like atoms of a non-metal or metalloid to those atoms.", "Electrons between the atoms, as in an electride, count as an atom's unless the density has a maximum there.", "The values leave out spin–orbit coupling."], "caution": "The crystal's structure or ground state is in some doubt; see the notes after the results.", "values": {"mean_charges_e": {"La": 1.34, "Ru": -0.98, "Sn": -0.85}, "charges_of_unlike_sites_e": {"La1": 1.39, "La2": 1.29, "Sn1": -0.43, "Sn2": -1.27}, "mean_basin_volumes_Å3": {"La": 25.7, "Ru": 24.3, "Sn": 30.9}}, "structure": {"cell": {"a": 11.783, "b": 4.696, "c": 11.538, "beta": 120.52}, "sites": [["La", "4i", -0.0087, 0, 0.1661], ["La", "4i", 0.1856, 0, 0.603], ["Ru", "4i", 0.2764, 0, 0.1167], ["Sn", "4i", 0.3419, 0, 0.9265], ["Sn", "4i", 0.4976, 0, 0.6327]], "relaxed_in": "r²SCAN", "starting_structure": "a guess, made by putting other elements into a structure that a learned potential had relaxed, and scaling its cell"}, "ground_state": {"method": "r²SCAN", "program": "our DFT code", "energy_above_hull_meV_per_atom": 76, "magnetic_order": "ferromagnetic", "kind_of_order_is_decided_in_this_method": false}, "notes_on_the_results": {"notes": ["The remaining notes are on the crystal's structure and ground state.", "The magnetic order is undecided, since the lowest states are too close to rank with confidence. DFT often gives a metal weak moments that the real one lacks, so this one's may not be real."]}, "run_times": {"this_property": ["Our DFT code, r²SCAN single point with Bader charges (10 atoms, 384 k-points, spin-polarised): 98 s on 16 vCPUs (AMD EPYC)."]}}